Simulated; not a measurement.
{"what": "One Ne atom of 25 eV hits bare Si(100), with buckled dimers (p(2×2)), after adding 13.5 F per nm², along the normal, as an ion from a plasma would", "aimed_at": "point 1 of an evenly scattered sequence", "series": "Other records change one of the energy, the projectile, the angle, the aim and the surface.", "method": "Born–Oppenheimer dynamics on r²SCAN forces from plane-wave PAW DFT in VASP, at a cutoff of 400 eV, with the PAW files Si_GW, H_GW, F_GW_new and Ne_GW, the Γ point, Gaussian smearing of 0.08 eV and no dipole correction. Our script moved the atoms by velocity Verlet, with a varying time step. The slab was relaxed in r²SCAN, to forces of 0.04 eV/Å, and starts at rest, with no thermal or zero-point motion. The Ne arrives as a neutral atom with 25 eV far from the surface, and stands for an ion that has been neutralised on its way in. The atoms at the slab's back are on weak springs, with friction and a mass of at least 16 daltons, so that they take up the shock as a deep solid would. Atoms over 6.1 Å to the side of the first contact have a weaker friction, which takes up what would have spread sideways, unless the projectile has touched them or they're off their sites. Spin-polarised states are tried as atoms come loose. They're also tried every 70 steps while a bond is broken. If a trial's state is lower, and the atom or group that gains the moment is loose, that gets the difference back as motion, having been pulled back by too high a state. Otherwise the difference is lost. Whatever comes clear of the slab is taken out of the cell, and its energy is corrected for the rest of its way by calculating it and the slab apart. The run ends 60 fs after the last atom had 1 eV or was on its way out, or at a limit of time or steps. It goes on for up to 510 fs after the hardest collision while a halogen, or a projectile heavier than He, is driven in and most of the energy is potential, since it may then rebound. If a bond has changed, an atom other than H is over 2 Å from its place, or the slab has gained or lost an atom, it's then relaxed with its back held, which is a sudden quench.", "surface": "The slab was cut from the bulk crystal, with 7 atomic layers and an H-capped back. The lowest 2 layers and their H are held. The p(2×2) buckling stands in for the real face's closely related c(4×2). The modified layer is the lowest of 15,369 structures that a search on learned potentials tried, of which r²SCAN+rVV10 in our DFT code relaxed and ranked the best. It needn't be the form that a plasma leaves. For this impact it was repeated sideways, to 2 times the area. The cell is Si₁₁₂F₃₂H₃₂, over 236 Å², and 10.9 Å thick. Here only 64 atoms count as its back, and the rest are free. Before the impact, as judged by distance, 32 of the cell's 32 F atoms are already bonded to the host (as 4 SiF, 8 SiF₂ and 4 SiF₃).", "known_errors": "This is one trajectory, and no yield or mean. The first collision changes smoothly with the aim and the energy, but what leaves and what damage stays can change wholly with a shift of a few tenths of an Å, as a real surface's vibrations would bring. The surface is undamaged, where one under a plasma is soon disordered. The electrons stay in their ground state, so an ion's neutralisation energy and any heating of the electrons are left out. Along the part of its path that lies no more than 1 Å outside the slab, Lindhard and Scharff's formula puts the projectile's loss to them at 1.3 eV (5% of its energy), which is only a rough guide for so slow an atom. The usual cells' sizes and frictions were tested with the learned potential NEP89 and a ZBL repulsion, on 780 impacts of Ar at 25 to 75 eV on 13 surfaces, against cells of about 800 to 1,500 atoms, which for the amorphous ones were wider but no deeper. The projectile's fate was the same in 97%, and the energy that it kept differed by a mean 0.4% of the impact's. Where either cell lost an atom off its top, both lost as many in about 70%. The counts of broken bonds differed by 28% of their mean. This sort of impact hasn't been checked against measurements.", "depths": "Depths count down from the host's top, which is the highest atom of its own elements in the slab at rest, outside any loose molecule, and are negative above that. Bonds are judged by distance.", "first_atoms_near_the_line_of_flight_in_r²SCAN": [{"atom": "F", "depth_Å": -0.98, "off_the_line_by_Å": 0.72, "bonded_to": "1 Si", "its_shortest_bond_Å": 1.6, "Bader_charge_e": -0.84}, {"atom": "Si", "depth_Å": 0.19, "off_the_line_by_Å": 1.81, "bonded_to": "3 Si and 1 F", "its_shortest_bond_Å": 1.6, "Bader_charge_e": 0.87}, {"atom": "F", "depth_Å": 0.81, "off_the_line_by_Å": 1.44, "bonded_to": "1 Si", "its_shortest_bond_Å": 1.62, "Bader_charge_e": -0.86}, {"atom": "Si", "depth_Å": 2.35, "off_the_line_by_Å": 1.8, "bonded_to": "4 Si", "its_shortest_bond_Å": 2.33}], "outcome_in_r²SCAN": "The Ne is reflected, and keeps 2.54 eV (10.1% of its energy). Nothing else leaves within 491 fs. Once relaxed, atoms of the slab that have moved by over 1 Å: 4 Si and 9 F (the deepest began 0.5 Å beneath the host's top), of which 3 took a like atom's place (3 with no change of bonds, as when a group turns). The furthest move is 4.14 Å. Bonds between its remaining atoms that are broken: 2 Si–Si and 2 Si–F. New ones: 2 Si–Si and 2 Si–F (1.58 to 2.47 Å). That is only a rearrangement, within 0.2 eV of the untouched slab's energy.", "the_trajectory_in_r²SCAN": {"fs": 491, "steps": 196, "the_projectile's_greatest_depth_Å": -0.41, "its_closest_approaches_Å": {"F": 1.33, "Si": 1.87}, "what_came_clear": [{"what": "Ne", "through": "the top", "clear_after_fs": 153, "kinetic_energy_far_away_eV": 2.54, "degrees_from_the_normal": 28, "turned_by_degrees": 152, "cost_of_the_rest_of_its_way_when_taken_out_eV": -0.01}], "greatest_kinetic_energy_of_one_of_the_slab's_atoms_eV": {"Si": {"in_the_trajectory": 11.23, "from_a_head-on_collision_of_two_free_atoms": 24.33}, "F": {"in_the_trajectory": 6.79, "from_a_head-on_collision_of_two_free_atoms": 24.98}}, "where_the_energy_is_at_the_end_eV": {"the_motion_of_all_that_left": 2.54, "the_motion_of_all_that_stayed": 7.99, "potential_energy": 5.93, "taken_up_by_friction": 8.85, "lost_by_the_total's_error": -0.31}, "some_steps": {"columns": ["fs", "the projectile's depth, Å", "its kinetic energy, eV", "its nearest atom, Å", "the slab's kinetic energy, eV", "the potential energy, eV"], "rows": [[0.8, -3.7, 24.99, "F 2.81", 0.0, 0.01], [5.0, -3.05, 24.82, "F 2.19", 0.0, 0.17], [9.3, -2.4, 22.24, "F 1.61", 0.09, 2.62], [13.2, -1.9, 12.6, "F 1.33", 3.02, 9.45], [14.4, -1.78, 10.42, "F 1.35", 5.29, 9.31], [20.9, -1.36, 10.53, "F 1.85", 9.27, 5.18], [27.4, -1.03, 10.2, "F 1.90", 9.8, 5.05], [34.4, -0.76, 7.05, "F 1.72", 7.35, 10.68], [51.6, -0.51, 5.93, "F 2.27", 8.72, 10.41], [80.6, -0.55, 2.31, "F 1.75", 8.57, 14.19], [121.5, -2.07, 2.46, "F 2.33", 9.14, 12.82], [148.1, -3.22, 2.53, "F 3.04", 8.54, 13.02], [188.3, null, null, null, 9.72, 10.99], [482.3, null, null, null, 7.53, 6.62]]}}, "the_hardest_collision": {"about": "The step with the greatest force on the projectile, before anything had left. Its potential energy counts from the slab at rest and the projectile far away, and is a single point in each method on r²SCAN's structures. ", "fs": 13.2, "depth_Å": -1.9, "nearest_atom": "F", "distance_Å": 1.33, "r²SCAN_force_eV_per_Å": 40.1, "the_projectile's_kinetic_energy_eV": 12.6, "potential_energy_eV": {"r²SCAN": 9.46, "r²SCAN+rVV10": 9.4, "PBEsol": 9.09, "RPBE": 9.72}, "the_methods'_spread": "0.63 eV, which is 3% of the impact's energy"}, "afterwards": {"about": "The slab was relaxed in r²SCAN to forces of 0.07 eV/Å, which can leave a few tenths of an eV of strain. The lasting energy is that of this slab, and of each atom or group that was taken out, relaxed and at rest, over the untouched slab's and the free projectile's. The other methods' are single points on r²SCAN's structures. One k-point couples the damage to its periodic images, so each method's value includes -0.03 eV, by which a shifted 2×2 mesh changes r²SCAN's on the same structures.", "methods_on_its_sign": "too near zero to tell", "starting_places_with_no_like_atom_within_1_Å": "4 Si and 6 F", "the_furthest_moves_of_over_1_Å": ["F from -2.40 0.46 -0.53 to -4.88 -2.59 0.78", "F from 3.19 6.21 -0.54 to 1.07 3.91 1.96", "F from 1.20 4.84 0.59 to -0.70 2.15 1.39", "F from 3.35 3.50 0.78 to 1.61 1.45 2.18", "F from -4.62 -0.41 0.35 to -2.36 -2.17 0.79", "F from 0.38 0.60 0.98 to -1.35 0.68 -1.20", "F from -6.66 -2.55 0.37 to -8.27 -3.90 -0.80", "F from -2.54 -1.67 0.95 to -4.00 -0.22 0.55", "Si from 1.97 3.58 0.00 to 0.83 2.50 1.29", "Si from -6.28 -3.96 -0.23 to -7.07 -4.98 -0.93"]}, "starting_structure": {"about": "36 atoms at and beneath the first contact, relaxed in r²SCAN. All places are in Cartesian Å, with x and y from the aim, and z from the host's top. The line of flight crosses x = y = 0 at z = 2.95.", "cell": [[10.872, 10.872, 0.0], [-10.872, 10.872, 0.0], [0.0, 0.0, 24.9]], "r²SCAN_gap_on_these_k-points_eV": 1.62, "atoms": ["F 0.38 0.60 0.98", "F -2.54 -1.67 0.95", "F 3.35 3.50 0.78", "F 3.62 0.01 0.70", "F 1.20 4.84 0.59", "F 1.09 -2.90 0.53", "F -4.49 2.67 0.50", "F -1.41 4.64 0.39", "F 4.21 -2.55 0.37", "F -4.62 -0.41 0.35", "Si 1.97 3.58 0.00", "Si 1.03 1.49 -0.19", "Si -3.22 -0.88 -0.23", "F -2.96 -4.29 -0.22", "F -2.40 0.46 -0.53", "F 3.19 -4.66 -0.55", "Si 3.11 0.36 -0.78", "F -0.44 -1.37 -0.81", "Si -1.97 -5.40 -0.85", "Si 0.69 -2.52 -0.96", "Si -4.84 2.99 -1.02", "Si 4.85 1.30 -2.12", "Si -0.44 -4.18 -2.14", "Si 2.34 -1.38 -2.16", "Si -3.13 4.01 -2.23", "Si -3.62 -1.88 -2.29", "Si 0.19 1.79 -2.35", "Si 1.89 3.54 -2.37", "Si -4.59 -0.07 -3.47", "Si -1.69 2.68 -3.48", "Si -1.81 -2.81 -3.51", "Si 3.74 -2.72 -3.51", "Si 1.02 -0.02 -3.59", "Si 3.64 2.65 -3.61", "Si -0.45 -1.38 -4.83", "Si 2.35 1.28 -5.00"]}, "run_times": ["r²SCAN relaxation in VASP (176 atoms): 3,871 s on 32 vCPUs (AMD EPYC).", "single points of a free atom or molecule in VASP, in several spin states (r²SCAN) (1 atoms): 35 s on 16 vCPUs (AMD EPYC).", "a leg of a r²SCAN trajectory in VASP, 4 runs (177 atoms): 5,126 to 7,426 s each on 32 vCPUs (AMD EPYC, Intel Xeon).", "single points in VASP (r²SCAN, r²SCAN+rVV10, PBEsol, RPBE), 3 runs (176 to 177 atoms): 572 to 678 s each on 32 vCPUs (AMD EPYC).", "single points of a free atom or molecule in VASP, in several spin states (r²SCAN, r²SCAN+rVV10, PBEsol, RPBE) (1 atoms): 72 s on 16 vCPUs (AMD EPYC).", "r²SCAN relaxation in VASP, after an impact (176 atoms): 5,765 s on 32 vCPUs (AMD EPYC).", "single point in VASP (r²SCAN), 2 runs (176 atoms): 510 to 701 s each on 32 vCPUs (AMD EPYC, Intel Xeon).", "r²SCAN single point in VASP, with Bader's charges by critic2 (176 atoms): 1,008 s on 32 vCPUs (AMD EPYC)."]}